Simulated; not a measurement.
{"material": "R-3m Ti₅Al₂C₃(0001) on P4₂/nmc ZrO₂(001)", "family": "metals on semiconductors and insulators", "design": {"substrate": "ZrO2 P4_2/nmc", "film": "Ti5Al2C3", "fit": 1}, "method": "One abrupt interface between two stoichiometric slabs in vacuum, at 0 K, with the film strained to the substrate. Indices are on the axes of each space group's standard setting. Each crystal was relaxed beforehand in r²SCAN+rVV10 in VASP. The learned potential PET-MAD ranked its faces and endings, and with D3 chose the arrangement, and but for magnetic metals and some other magnets set the film's thinning and inner displacements and each slab's far face, which DFT holds as they are. r²SCAN+rVV10 in our DFT code (PAW, 480 eV, dipole correction) relaxed up to 6 Å on each side of the interface, and the same atoms of each slab alone, for up to three pairs of endings. The values are those of the pair with the highest work of separation less the cost of its two cuts, which is the potential's less what the bare slabs gain in DFT. Band edges are those of the unstrained bulk crystals in HSE06, plus any spin–orbit shift from r²SCAN in VASP, lined up by the atoms' potentials in each slab's middle, and followed to the interface along any field there.", "check_against_measurements": {"summary": "The barriers were compared with published measurements on 249 pairs, whatever face was measured and with a pair's two barriers related by its measured gap, and were 0.45 eV off for electrons and 0.53 for holes (root mean square), with the largest misses on wide gaps. Their differences between two substrates under one metal beat predicting none, though for electrons only narrowly without the gaps of over 5 eV, but those between two metals on one substrate didn't: they were 0.44 eV off against 0.38, though 70% of those measured at 0.2 eV or more had the right sign. The works were compared with those of 62 pairs, mostly from liquid drops on ceramics or glass and then raised by 28% (the median by which the solid metals' calculated surface energies exceed their liquids' measured surface tensions), and were 0.76 J/m² too high on average, most of all on nitrides, SiC and diamond, and their differences were worse than predicting none (1.04 against 0.54 J/m²). The dipole is unchecked. Where two metals' barriers were calculated to differ by 0.65 eV or more, the measured difference was typically a third of that, so a ranking of metals is the calculation's, and may not hold in real contacts. The 25 electron barriers that were calculated at 0.6 eV or less, with 1.5 eV or more for holes, were 0.5 eV too low on average. About a fifth of the library was added after this comparison: most of its magnets, ordered alloys and semimetals, every crystal of over 24 atoms, and those with Pr, Nd or a noble gas. Eleven electron barriers with those metals, seven of them Cr's, were then 0.77 eV off, or 0.43 without Cr on BN, which was 2.2 eV too low. Three more were stopped unfinished.", "properties": {"electron barrier": {"bar": "missed, with an error in a change of substrate of 0.63 eV, against a bar of 0.40 and 1.31 for predicting no change", "least_change_taken_as_resolved": "0.65 eV"}, "hole barrier": {"bar": "missed, with an error in a change of substrate of 0.80 eV, against a bar of 0.40 and 1.71 for predicting no change", "least_change_taken_as_resolved": "0.8 eV"}}, "failed": {"a barrier's change between two metals on one substrate": "an error of 0.44 eV, against a bar of 0.40 and 0.38 for predicting no change", "work of separation": "an error in a change of 1.04 J/m², against a bar of 0.45 and 0.54 for predicting no change"}}, "known_limit": "Against measurements of liquid metals on crystals with a gap, this method's works of separation did worse than predicting no change. They are those of ideal, clean faces, and can be many times the measured ones, above all on diamond, SiC and nitrides.", "warnings": ["Nothing tests how far the two crystals would react in time, or whether this interface could be grown. Other faces, endings or oxygen contents can give very different values."], "caution": "Some of these results are doubtful; see the notes after them.", "substrate": {"formula": "ZrO2", "space_group": "P4_2/nmc", "lattice_lengths_A": [3.596, 3.596, 5.201], "face": "(001)", "cells_in_the_ending": 1, "outer_planes_before_relaxing": "O, Zr at 1.0 Å, O at 2.1 Å, O at 2.6 Å", "on_the_relaxed_bare_face": "each element's outermost atom lies at a depth of 0.0 Å for O and 0.9 Å for Zr", "hse06_gap_eV": 5.69, "r2scan_rvv10_gap_without_spin_orbit_coupling_eV": 4.58, "spin_orbit_coupling_included": true, "bare_ionisation_energy_eV": 8.9, "bare_electron_affinity_eV": 3.21}, "film": {"formula": "Ti5Al2C3", "space_group": "R-3m", "lattice_lengths_A": [3.061, 3.061, 48.44], "face": "(0001)", "cells_in_the_ending": 1, "outer_planes_before_relaxing": "Ti, C at 1.1 Å, Ti at 2.4 Å", "on_the_relaxed_bare_face": "each element's outermost atom lies at a depth of 0.0 Å for Ti, 1.1 Å for C and 7.1 Å for Al", "note": "The lattice lengths are the unstrained crystal's, and the bare levels the strained film's.", "bare_work_function_eV": 4.86}, "fit": "5 cells of Ti₅Al₂C₃(0001) on 3 of ZrO₂(001), with [10-10] along [110], in 38.8 Å² and 113 atoms; the film is strained by −0.3% and −4.1% in the plane and +1.3% along its normal", "values": {"electron_barrier_eV": 0.63, "hole_barrier_eV": 5.07, "work_of_separation_J_per_m2": 3.28, "shortest_distance_across_A": 2.07, "interface_dipole_eV": 1.03}, "standard_errors": {}, "definitions": {"electron_barrier_eV": "The substrate's conduction edge less the Fermi level.", "hole_barrier_eV": "The Fermi level less the substrate's valence edge.", "work_of_separation_J_per_m2": "The energy to part the interface into two relaxed slabs, with the film still strained.", "shortest_distance_across_A": "The shortest distance between an atom of the substrate and one of the film.", "interface_dipole_eV": "How far joining raises the film's levels against the substrate's, from where a common vacuum level puts them."}, "search": ["the learned potential PET-MAD, with D3's dispersion, relaxed 30 placings of 3 pairs of endings, and has a work of separation of 3.84 J/m² for this one", "ZrO₂ ends, before relaxing and in one cell of its face, in O, Zr at 1.0 Å, O at 2.1 Å, O at 2.6 Å", "Ti₅Al₂C₃ ends, before relaxing and in one cell of its face, in Ti, C at 1.1 Å, Ti at 2.4 Å"], "other_endings": [], "bonding": "shortest distance across 2.07 Å (Ti–O, the film's atom first); contacts within 1.17 times their covalent radii and 0.7 Å of both atoms' shortest: Ti–O 23.2 per nm² at 2.07–2.30 Å", "structure": {"cell_A": [[3.596, 3.596, 0.0], [-7.192, 3.596, 0.0], [0.0, 0.0, 48.0]], "symbols": "O Zr O O Zr O O Zr O O Zr O O Zr O O Zr O O Zr O O Zr O O Zr O O Zr O O Zr O O Zr O O Zr O O Zr O O Zr O O Zr O O Zr O O Zr O O Zr O O Zr O O Zr O Al Ti C Ti Al Ti C Ti C Ti Al Ti C Ti Al Ti C Ti C Ti Al Ti C Ti Al Ti C Ti C Ti Al Ti C Ti Al Ti C Ti C Ti Al Ti C Ti Al Ti C Ti C Ti", "substrate_atoms": 63, "positions_from_the_learned_potential_A": [[-1.82, 3.6, 7.41], [-1.81, 5.4, 8.35], [-3.61, 5.4, 9.29], [-1.81, 3.6, 10.02], [-3.61, 3.6, 10.99], [-3.6, 5.4, 12.0], [-1.8, 3.6, 12.6], [-1.8, 5.39, 13.61], [-3.6, 5.39, 14.65], [-1.8, 3.6, 15.17], [-3.6, 3.6, 16.21], [-3.6, 5.39, 17.26], [-1.8, 3.6, 17.77], [-1.8, 5.39, 18.82], [-3.59, 5.41, 19.94], [-1.8, 3.6, 20.31], [-3.58, 3.58, 21.37], [-3.61, 5.36, 22.56], [-1.79, 3.59, 22.76], [-1.89, 5.38, 23.86], [-2.01, 3.74, 25.32], [-5.41, 3.6, 7.41], [1.78, 1.8, 8.35], [-0.02, 1.81, 9.29], [-5.41, 3.6, 10.02], [3.58, 3.6, 10.99], [-0.01, 1.8, 12.0], [-5.4, 3.6, 12.6], [-5.39, 5.39, 13.61], [0.0, 1.8, 14.65], [-5.39, 3.6, 15.17], [0.0, 0.0, 16.21], [0.0, 1.8, 17.26], [-5.39, 3.6, 17.77], [-5.39, 5.39, 18.82], [0.0, 1.79, 19.92], [-5.39, 3.6, 20.35], [0.0, 0.01, 21.38], [-0.0, 1.82, 22.5], [-5.45, 3.59, 22.87], [-5.41, 5.36, 23.87], [0.01, 1.75, 25.21], [1.78, 3.6, 7.41], [-1.81, 1.8, 8.35], [-3.61, 1.81, 9.29], [1.78, 3.6, 10.02], [-0.02, 3.6, 10.99], [-0.01, 5.4, 12.0], [1.8, 3.6, 12.6], [-1.8, 1.8, 13.61], [0.0, 5.39, 14.65], [1.8, 3.6, 15.17], [0.0, 3.6, 16.21], [0.0, 5.39, 17.26], [1.8, 3.6, 17.77], [-1.8, 1.8, 18.82], [-3.6, 1.8, 19.96], [1.79, 3.6, 20.37], [-0.02, 3.63, 21.38], [-3.6, 1.82, 22.62], [1.85, 3.6, 22.94], [-1.72, 1.86, 23.83], [0.75, 4.6, 25.37], [-2.58, 5.51, 40.59], [-2.09, 3.84, 38.34], [-0.89, 5.05, 37.16], [-2.56, 5.53, 36.0], [-2.08, 3.86, 33.74], [-2.56, 5.53, 31.44], [-0.89, 5.05, 30.34], [-2.11, 3.86, 29.04], [-2.59, 5.52, 27.7], [-0.87, 4.97, 26.66], [2.46, 4.07, 40.59], [-4.25, 6.0, 38.34], [-6.64, 3.61, 37.16], [2.47, 4.09, 36.0], [-4.23, 6.02, 33.74], [2.47, 4.09, 31.44], [-6.65, 3.6, 30.34], [-4.25, 5.99, 28.99], [2.48, 4.06, 27.73], [-6.66, 3.65, 26.53], [-5.45, 4.79, 40.59], [-4.97, 3.12, 38.34], [-3.76, 4.33, 37.16], [-5.44, 4.81, 36.0], [-4.95, 3.14, 33.74], [-5.44, 4.81, 31.44], [-3.78, 4.33, 30.34], [-4.98, 3.13, 29.0], [-5.45, 4.79, 27.69], [-3.71, 4.32, 26.5], [-3.3, 2.63, 40.59], [0.79, 4.56, 38.34], [-1.61, 2.17, 37.16], [-3.28, 2.65, 36.0], [0.8, 4.58, 33.74], [-3.28, 2.65, 31.44], [-1.61, 2.17, 30.35], [0.79, 4.57, 29.06], [-3.31, 2.66, 27.76], [-1.64, 2.17, 26.69], [-0.42, 3.35, 40.59], [0.07, 1.69, 38.34], [1.27, 2.89, 37.16], [-0.4, 3.37, 36.0], [0.08, 1.7, 33.74], [-0.4, 3.37, 31.44], [1.27, 2.88, 30.34], [0.08, 1.67, 29.04], [-0.41, 3.36, 27.81], [1.18, 2.92, 26.64]], "relaxed_positions_A": [[-1.82, 3.6, 7.41], [-1.81, 5.4, 8.35], [-3.61, 5.4, 9.29], [-1.81, 3.6, 10.02], [-3.61, 3.6, 10.99], [-3.6, 5.4, 12.0], [-1.8, 3.6, 12.6], [-1.8, 5.39, 13.61], [-3.6, 5.39, 14.65], [-1.8, 3.6, 15.17], [-3.6, 3.6, 16.21], [-3.6, 5.39, 17.26], [-1.8, 3.6, 17.77], [-1.8, 5.39, 18.82], [-3.59, 5.38, 19.86], [-1.79, 3.57, 20.32], [-3.58, 3.49, 21.39], [-3.69, 5.29, 22.44], [-1.79, 3.57, 22.82], [-2.1, 5.3, 23.92], [-1.95, 3.82, 25.44], [-5.41, 3.6, 7.41], [1.78, 1.8, 8.35], [-0.02, 1.81, 9.29], [-5.41, 3.6, 10.02], [3.58, 3.6, 10.99], [-0.01, 1.8, 12.0], [-5.4, 3.6, 12.6], [-5.39, 5.39, 13.61], [0.0, 1.8, 14.65], [-5.39, 3.6, 15.17], [0.0, 0.0, 16.21], [0.0, 1.8, 17.26], [-5.39, 3.6, 17.77], [-5.39, 5.39, 18.82], [-0.0, 1.74, 19.85], [-5.39, 3.56, 20.37], [0.0, -0.03, 21.41], [-0.02, 1.79, 22.44], [-5.56, 3.51, 22.96], [-5.35, 5.29, 23.98], [0.01, 1.8, 25.24], [1.78, 3.6, 7.41], [-1.81, 1.8, 8.35], [-3.61, 1.81, 9.29], [1.78, 3.6, 10.02], [-0.02, 3.6, 10.99], [-0.01, 5.4, 12.0], [1.8, 3.6, 12.6], [-1.8, 1.8, 13.61], [0.0, 5.39, 14.65], [1.8, 3.6, 15.17], [0.0, 3.6, 16.21], [0.0, 5.39, 17.26], [1.8, 3.6, 17.77], [-1.8, 1.8, 18.82], [-3.6, 1.78, 19.88], [1.78, 3.56, 20.38], [-0.01, 3.59, 21.42], [-3.56, 1.76, 22.53], [1.86, 3.56, 23.02], [-1.71, 1.81, 23.88], [0.77, 4.7, 25.43], [-2.58, 5.61, 40.64], [-2.09, 3.94, 38.39], [-0.89, 5.14, 37.22], [-2.56, 5.63, 36.05], [-2.08, 3.95, 33.79], [-2.56, 5.63, 31.49], [-0.89, 5.15, 30.4], [-2.1, 3.95, 29.1], [-2.58, 5.63, 27.76], [-0.86, 5.07, 26.72], [2.46, 4.17, 40.64], [-4.25, 6.1, 38.39], [-6.64, 3.7, 37.22], [2.47, 4.19, 36.05], [-4.23, 6.11, 33.79], [2.47, 4.19, 31.49], [-6.64, 3.7, 30.39], [-4.25, 6.09, 29.06], [2.47, 4.16, 27.79], [-6.66, 3.74, 26.63], [-5.45, 4.89, 40.64], [-4.97, 3.22, 38.39], [-3.76, 4.42, 37.22], [-5.44, 4.91, 36.05], [-4.95, 3.24, 33.79], [-5.44, 4.91, 31.49], [-3.77, 4.43, 30.38], [-4.97, 3.23, 29.05], [-5.46, 4.89, 27.76], [-3.72, 4.45, 26.57], [-3.3, 2.73, 40.64], [0.79, 4.66, 38.39], [-1.61, 2.27, 37.22], [-3.28, 2.75, 36.05], [0.8, 4.67, 33.79], [-3.28, 2.75, 31.49], [-1.61, 2.27, 30.4], [0.8, 4.66, 29.12], [-3.3, 2.77, 27.8], [-1.65, 2.27, 26.77], [-0.42, 3.45, 40.64], [0.07, 1.78, 38.39], [1.27, 2.99, 37.22], [-0.4, 3.47, 36.05], [0.08, 1.8, 33.79], [-0.4, 3.47, 31.49], [1.27, 2.98, 30.39], [0.07, 1.77, 29.1], [-0.41, 3.46, 27.86], [1.19, 2.99, 26.7]], "largest_force_eV_per_A": 0.064}, "notes_on_the_results": {"warnings": ["The joined cell has rearranged, moving an atom of O in ZrO₂ by 2.3 Å, and another search could end elsewhere.", "The crystals have begun to react or mix, and the values include that. These atoms have lost at least half of their shortest bonds to their own crystal, and are bonded to the other: 1 O of ZrO₂ (from Zr to Ti)."]}, "run_times": ["structure search with the learned potential PET-MAD and D3 (113 atoms): 149 s on 16 vCPUs (Intel Xeon).", "r²SCAN+rVV10 potentials and edges of a bulk crystal in our DFT code (6 atoms): 4 s on 16 vCPUs (AMD EPYC).", "HSE06 band edges of a bulk crystal in our DFT code (6 atoms): 6 s on 16 vCPUs (AMD EPYC).", "r²SCAN+rVV10 relaxation of a slab in our DFT code, 3 runs (50 to 113 atoms): 42 to 361 s each on 16 vCPUs (AMD EPYC, Intel Xeon).", "r²SCAN+rVV10 single point of a slab in our DFT code, 3 runs (50 to 113 atoms): 44 to 237 s each on 16 vCPUs (AMD EPYC, Intel Xeon)."]}